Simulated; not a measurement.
{"series": "Thermal ALD on PtSi(011) with SiCl4 and then H2", "what_changes": "the metal's precursor", "about": "These values are gathered from the members' own records, and the series may have further members that aren't given here. A pair of members is compared in the methods that have both. The methods disagree on it if two put it in opposite orders, each by more than any stated margin, and it's otherwise too close to tell if one is within that margin. Signs are counted likewise. A percentage is null where the mean size is within the margin. Agreement between methods doesn't show that they're right.", "quantities": [{"quantity": "the lowest temperature at which the precursor by itself goes on depositing its metal, or a carbide, nitride, oxide or phosphide of it, in K", "methods_and_checks": ["Our own mean-field simulations of thermal ALD on one face of the film, every 25 °C from 50 to 650 °C, with rate constants from plane-wave DFT: rev-vdW-DF2's structures and vibrations, and each functional's single points. Doses are 10 Pa of the precursor for 2 s and 100 Pa of each co-reactant for 10 s. optB88-vdW is close kin to rev-vdW-DF2, and RPBE has no dispersion, which can give a molecule a false barrier to landing. The model has only the film's own surface and buries free carbon only where a quantity says so, so it can miss the decomposition that ends a real window. It assumes that by-products never return, so that an uphill cycle can run, that a dose of Si or B limits itself, and that just one layer of a compound film can react in a cycle, and mixes freely. It also assumes that H and a co-reactant's own species don't crowd the precursor's, though in DFT's layers they do. Many windows rest on that, so a note gives rev-vdW-DF2's value with shared crowding where it differs. Each cycle has its own list of steps, whose choice can change a carbon-bearing precursor's growth hundreds of times, and decide whether there is any. A full layer can jam, since a step's products need their whole size in it, which can give a false lack of growth. Growth can be very sensitive to those sizes: making one residue 7% smaller cut one cycle's a hundredfold, and giving fragments that differ only in H their own sizes, in place of one, moved some onsets by over 200 K, in several functionals alike. Growth counts as the film's where it's near its composition, the precursor doesn't go on depositing with its residues, and no one foreign solid stays favoured, with over one atom a nm² of its foreign elements on the face, through all the doses (in unlimited growth, the precursor's) of the last cycle, or of most of the last ones where they swing. One usually is after some dose, so a real film may be impure. Growth doesn't count as self-limited where a longer dose of the precursor, or of a co-reactant with Al or Zn, was found to raise the deposit steeply, to several layers. All four functionals put every checked deposition from a halide, a carbonyl or RuO4 too far uphill, by about half of its enthalpy's mean size, so a lack of growth, or etching, may be false even where they agree. This model missed our pass mark against published processes (70% of each outcome right, and temperatures within 50 K, better than guessing their median and 75% in order). So did an earlier version, whose cases guided its changes. It ran at its own doses, on flat faces, and is fitted to no case, but wasn't built blind to any. Growth counted, self-limited or not, at any temperature that the paper tried, unless one foreign solid stayed favoured. The figures are rev-vdW-DF2's. Its new cases are too few for a pass. Of 6 processes that grew the metal, it grew it in 3, but all of those are just old cases with one more dose. In 6 that grew an oxide or a nitride, it grew no metal, but nothing else either. For 7 precursors, its temperatures of decomposition were a mean 219 K from the published ones (42% of the absolute temperature; +162 K with its sign), or 120 K (23%; +40 K) if their carbon can become graphite, against 85 K for guessing their median. Many of the published ones are only upper bounds, and one is disputed. On the old cases, which are no test of the changes, it grew the metal in 19 of the 24 that did (RPBE in 4, and rev-vdW-DF2 in 2 if every adsorbate crowds every other), and wrongly in 3 of the 11 that didn't. It was off by 78 K (16%; +58 K) in 18 lowest reported temperatures of growth, against 47 K for guessing, and by 267 K (50%; +255 K) in 8 of decomposition, or 126 K (24%; +37 K) with graphite, against 86 K. Temperatures outside 50 to 650 °C count as those ends, and without graphite 9 of the 15 precursors didn't decompose below 650 °C. Most of the processes that grew the metal burn the ligands of Ru, Rh or Ir, and none confirms the model's growth from a chloride, or of a silicide or an aluminide. The model also missed our pass mark on published processes for Co, Cu, Ni, Pt, W and four nitrides, with no silicide or aluminide among them. They were listed beforehand, but the model was then changed after runs on closely related cycles, and a few weren't calculated. In rev-vdW-DF2 it grew the metal in 13 of 15 that did (7 if every adsorbate crowds every other, and 4 in RPBE), though two of those were only a Cu precursor's own decomposition. The count stayed at 13 until more of nitrogen's steps were added, which made it 14, but that came after these results had been seen, so the gain is no test. It grew the metal in just 2 of 12 more that had been set aside as poorer tests. It grew a conducting nitride in 2 of 10 that did, and only from 450 °C. Of 28 that gave an oxide, another nitride or nothing, it wrongly grew the conductor in 11 (4 with that crowding), and nothing in 14. With O₂ or O₃ as the only co-reactant, all 12 processes of Co, Cu, Ni and W really gave oxides, but it gave the metal in 7. It was off by a mean 122 K (23% of the absolute temperature; +89 K with its sign) in 11 lowest reported temperatures of growth, most of all on the nitrides, against 79 K for guessing their median. In 11 temperatures of decomposition, many only bounds and none on Cu or Ni, it was off by 264 K (51%; +264 K), or 135 K (26%; +84 K) with graphite, against 66 K. Those figures count as 650 °C the 2 that didn't grow below that, and the 7 that didn't decompose (1 with graphite)."], "members": [{"member": "Pt(CH2CHCH2)2", "note": "With shared crowding, 848 K. Any metal from the precursor by itself grows at this compound face's rates, though it would soon cover the face, so such growth may be false. The precursor's carbon has no sink in the model's main runs, so any that stays shuts the face, and limits the growth by assumption. A lack of deposition by the precursor alone, or a window's upper end, is therefore no sign that it's stable. In the other limit, if its carbon can also become graphite with no barrier, which may be too easy, the precursor alone first goes on depositing at 450 °C in rev-vdW-DF2. Only bare C atoms and chains become graphite, so any other fragments can jam the face, and delay that by over 100 K. Near or below the simulated amounts of Pt*, DFT's layers rebuild the face or react, so their saturation is unsure, and a real face may go on reacting.", "rev-vdW-DF2": 723.0, "RPBE": 773.0}, {"member": "Pt(CH3)2(CO)2", "note": "Any metal from the precursor by itself grows at this compound face's rates, though it would soon cover the face, so such growth may be false. The precursor's carbon has no sink in the model's main runs, so any that stays shuts the face, and limits the growth by assumption. A lack of deposition by the precursor alone, or a window's upper end, is therefore no sign that it's stable. In the other limit, if its carbon can also become graphite with no barrier, which may be too easy, the precursor alone first goes on depositing at 275 °C in rev-vdW-DF2. Only bare C atoms and chains become graphite, so any other fragments can jam the face, and delay that by over 100 K. Near or below the simulated amounts of Pt*, DFT's layers rebuild the face or react, so their saturation is unsure, and a real face may go on reacting.", "rev-vdW-DF2": 548.0, "r²SCAN+rVV10": 548.0, "optB88-vdW": 548.0, "RPBE": 623.0}, {"member": "Pt(CH3)2(cod)", "note": "No temperature can be given in rev-vdW-DF2 and r²SCAN+rVV10. Any metal from the precursor by itself grows at this compound face's rates, though it would soon cover the face, so such growth may be false. The precursor's carbon has no sink in the model's main runs, so any that stays shuts the face, and limits the growth by assumption. A lack of deposition by the precursor alone, or a window's upper end, is therefore no sign that it's stable. In the other limit, if its carbon can also become graphite with no barrier, which may be too easy, the precursor alone first goes on depositing at 550 °C in rev-vdW-DF2. Only bare C atoms and chains become graphite, so any other fragments can jam the face, and delay that by over 100 K.", "optB88-vdW": 923.0, "RPBE": 873.0}, {"member": "Pt(CH3)3Cp", "note": "No temperature can be given in rev-vdW-DF2, r²SCAN+rVV10, optB88-vdW and RPBE. The precursor's carbon has no sink in the model's main runs, so any that stays shuts the face, and limits the growth by assumption. A lack of deposition by the precursor alone, or a window's upper end, is therefore no sign that it's stable. In the other limit, if its carbon can also become graphite with no barrier, which may be too easy, the precursor alone first goes on depositing at 650 °C in rev-vdW-DF2. Only bare C atoms and chains become graphite, so any other fragments can jam the face, and delay that by over 100 K. Near or below the simulated amounts of Pt*, DFT's layers rebuild the face or react, so their saturation is unsure, and a real face may go on reacting."}, {"member": "Pt(MeCp)(CH3)3", "note": "No temperature can be given in rev-vdW-DF2, r²SCAN+rVV10 and RPBE. Any metal from the precursor by itself grows at this compound face's rates, though it would soon cover the face, so such growth may be false. The precursor's carbon has no sink in the model's main runs, so any that stays shuts the face, and limits the growth by assumption. A lack of deposition by the precursor alone, or a window's upper end, is therefore no sign that it's stable. In the other limit, if its carbon can also become graphite with no barrier, which may be too easy, the precursor alone still stops up to 650 °C in rev-vdW-DF2. Other residues, or fragments that don't reach bare C, can still shut the face, so that is no sign of stability either. Near or below the simulated amounts of Pt*, DFT's layers rebuild the face or react, so their saturation is unsure, and a real face may go on reacting."}, {"member": "Pt(PF3)4", "note": "None up to 923 K in RPBE. With shared crowding, none. Any metal from the precursor by itself grows at this compound face's rates, though it would soon cover the face, so such growth may be false. Near or below the simulated amounts of Pt*, DFT's layers rebuild the face or react, so their saturation is unsure, and a real face may go on reacting.", "rev-vdW-DF2": 523.0, "r²SCAN+rVV10": 598.0, "optB88-vdW": 498.0}, {"member": "Pt(acac)2", "note": "No temperature can be given in rev-vdW-DF2, r²SCAN+rVV10, optB88-vdW and RPBE. The precursor's carbon has no sink in the model's main runs, so any that stays shuts the face, and limits the growth by assumption. A lack of deposition by the precursor alone, or a window's upper end, is therefore no sign that it's stable. In the other limit, if its carbon can also become graphite with no barrier, which may be too easy, the precursor alone still stops up to 650 °C in rev-vdW-DF2. Other residues, or fragments that don't reach bare C, can still shut the face, so that is no sign of stability either. Near or below the simulated amounts of Pt* and O*, DFT's layers rebuild the face or react, so their saturation is unsure, and a real face may go on reacting."}, {"member": "PtCl2(CO)2", "note": "Any metal from the precursor by itself grows at this compound face's rates, though it would soon cover the face, so such growth may be false. The precursor's carbon has no sink in the model's main runs, so any that stays shuts the face, and limits the growth by assumption. A lack of deposition by the precursor alone, or a window's upper end, is therefore no sign that it's stable. In the other limit, if its carbon can also become graphite with no barrier, which may be too easy, the precursor alone first goes on depositing at 450 °C in rev-vdW-DF2. Only bare C atoms and chains become graphite, so any other fragments can jam the face, and delay that by over 100 K. Near or below the simulated amounts of Pt*, DFT's layers rebuild the face or react, so their saturation is unsure, and a real face may go on reacting.", "rev-vdW-DF2": 723.0, "r²SCAN+rVV10": 798.0, "optB88-vdW": 723.0, "RPBE": 773.0}, {"member": "PtF6", "note": "None up to 923 K in rev-vdW-DF2, r²SCAN+rVV10, optB88-vdW and RPBE. PtF4 or PtF5 leaves as fast as its vapour pressure in the model allows at 50 to 75 °C in rev-vdW-DF2; 175 °C in r²SCAN+rVV10; 125 °C in optB88-vdW. That rate is an upper bound, and the pressure can be several powers of ten off, so any etching, onset or end of growth there is unsure. Near or below the simulated amounts of Pt* and F*, DFT's layers rebuild the face or react, so their saturation is unsure, and a real face may go on reacting."}]}, {"quantity": "the lowest temperature at which one dose of the precursor by itself leaves a C atom a nm² in broken ligands, in K", "methods_and_checks": ["Our own mean-field simulations of thermal ALD on one face of the film, every 25 °C from 50 to 650 °C, with rate constants from plane-wave DFT: rev-vdW-DF2's structures and vibrations, and each functional's single points. Doses are 10 Pa of the precursor for 2 s and 100 Pa of each co-reactant for 10 s. optB88-vdW is close kin to rev-vdW-DF2, and RPBE has no dispersion, which can give a molecule a false barrier to landing. The model has only the film's own surface and buries free carbon only where a quantity says so, so it can miss the decomposition that ends a real window. It assumes that by-products never return, so that an uphill cycle can run, that a dose of Si or B limits itself, and that just one layer of a compound film can react in a cycle, and mixes freely. It also assumes that H and a co-reactant's own species don't crowd the precursor's, though in DFT's layers they do. Many windows rest on that, so a note gives rev-vdW-DF2's value with shared crowding where it differs. Each cycle has its own list of steps, whose choice can change a carbon-bearing precursor's growth hundreds of times, and decide whether there is any. A full layer can jam, since a step's products need their whole size in it, which can give a false lack of growth. Growth can be very sensitive to those sizes: making one residue 7% smaller cut one cycle's a hundredfold, and giving fragments that differ only in H their own sizes, in place of one, moved some onsets by over 200 K, in several functionals alike. Growth counts as the film's where it's near its composition, the precursor doesn't go on depositing with its residues, and no one foreign solid stays favoured, with over one atom a nm² of its foreign elements on the face, through all the doses (in unlimited growth, the precursor's) of the last cycle, or of most of the last ones where they swing. One usually is after some dose, so a real film may be impure. Growth doesn't count as self-limited where a longer dose of the precursor, or of a co-reactant with Al or Zn, was found to raise the deposit steeply, to several layers. All four functionals put every checked deposition from a halide, a carbonyl or RuO4 too far uphill, by about half of its enthalpy's mean size, so a lack of growth, or etching, may be false even where they agree. This model missed our pass mark against published processes (70% of each outcome right, and temperatures within 50 K, better than guessing their median and 75% in order). So did an earlier version, whose cases guided its changes. It ran at its own doses, on flat faces, and is fitted to no case, but wasn't built blind to any. Growth counted, self-limited or not, at any temperature that the paper tried, unless one foreign solid stayed favoured. The figures are rev-vdW-DF2's. Its new cases are too few for a pass. Of 6 processes that grew the metal, it grew it in 3, but all of those are just old cases with one more dose. In 6 that grew an oxide or a nitride, it grew no metal, but nothing else either. For 7 precursors, its temperatures of decomposition were a mean 219 K from the published ones (42% of the absolute temperature; +162 K with its sign), or 120 K (23%; +40 K) if their carbon can become graphite, against 85 K for guessing their median. Many of the published ones are only upper bounds, and one is disputed. On the old cases, which are no test of the changes, it grew the metal in 19 of the 24 that did (RPBE in 4, and rev-vdW-DF2 in 2 if every adsorbate crowds every other), and wrongly in 3 of the 11 that didn't. It was off by 78 K (16%; +58 K) in 18 lowest reported temperatures of growth, against 47 K for guessing, and by 267 K (50%; +255 K) in 8 of decomposition, or 126 K (24%; +37 K) with graphite, against 86 K. Temperatures outside 50 to 650 °C count as those ends, and without graphite 9 of the 15 precursors didn't decompose below 650 °C. Most of the processes that grew the metal burn the ligands of Ru, Rh or Ir, and none confirms the model's growth from a chloride, or of a silicide or an aluminide. The model also missed our pass mark on published processes for Co, Cu, Ni, Pt, W and four nitrides, with no silicide or aluminide among them. They were listed beforehand, but the model was then changed after runs on closely related cycles, and a few weren't calculated. In rev-vdW-DF2 it grew the metal in 13 of 15 that did (7 if every adsorbate crowds every other, and 4 in RPBE), though two of those were only a Cu precursor's own decomposition. The count stayed at 13 until more of nitrogen's steps were added, which made it 14, but that came after these results had been seen, so the gain is no test. It grew the metal in just 2 of 12 more that had been set aside as poorer tests. It grew a conducting nitride in 2 of 10 that did, and only from 450 °C. Of 28 that gave an oxide, another nitride or nothing, it wrongly grew the conductor in 11 (4 with that crowding), and nothing in 14. With O₂ or O₃ as the only co-reactant, all 12 processes of Co, Cu, Ni and W really gave oxides, but it gave the metal in 7. It was off by a mean 122 K (23% of the absolute temperature; +89 K with its sign) in 11 lowest reported temperatures of growth, most of all on the nitrides, against 79 K for guessing their median. In 11 temperatures of decomposition, many only bounds and none on Cu or Ni, it was off by 264 K (51%; +264 K), or 135 K (26%; +84 K) with graphite, against 66 K. Those figures count as 650 °C the 2 that didn't grow below that, and the 7 that didn't decompose (1 with graphite)."], "members": [{"member": "Pt(CH2CHCH2)2", "note": "Perhaps lower in rev-vdW-DF2, r²SCAN+rVV10, optB88-vdW and RPBE. With shared crowding, 373 K. Any metal from the precursor by itself grows at this compound face's rates, though it would soon cover the face, so such growth may be false. The precursor's carbon has no sink in the model's main runs, so any that stays shuts the face, and limits the growth by assumption. A lack of deposition by the precursor alone, or a window's upper end, is therefore no sign that it's stable. In the other limit, if its carbon can also become graphite with no barrier, which may be too easy, the precursor alone first goes on depositing at 450 °C in rev-vdW-DF2. Only bare C atoms and chains become graphite, so any other fragments can jam the face, and delay that by over 100 K. Near or below the simulated amounts of Pt*, DFT's layers rebuild the face or react, so their saturation is unsure, and a real face may go on reacting.", "rev-vdW-DF2": 323.0, "r²SCAN+rVV10": 323.0, "optB88-vdW": 323.0, "RPBE": 323.0}, {"member": "Pt(CH3)2(CO)2", "note": "None up to 923 K in rev-vdW-DF2, r²SCAN+rVV10, optB88-vdW and RPBE. Any metal from the precursor by itself grows at this compound face's rates, though it would soon cover the face, so such growth may be false. The precursor's carbon has no sink in the model's main runs, so any that stays shuts the face, and limits the growth by assumption. A lack of deposition by the precursor alone, or a window's upper end, is therefore no sign that it's stable. In the other limit, if its carbon can also become graphite with no barrier, which may be too easy, the precursor alone first goes on depositing at 275 °C in rev-vdW-DF2. Only bare C atoms and chains become graphite, so any other fragments can jam the face, and delay that by over 100 K. Near or below the simulated amounts of Pt*, DFT's layers rebuild the face or react, so their saturation is unsure, and a real face may go on reacting."}, {"member": "Pt(CH3)2(cod)", "note": "Any metal from the precursor by itself grows at this compound face's rates, though it would soon cover the face, so such growth may be false. The precursor's carbon has no sink in the model's main runs, so any that stays shuts the face, and limits the growth by assumption. A lack of deposition by the precursor alone, or a window's upper end, is therefore no sign that it's stable. In the other limit, if its carbon can also become graphite with no barrier, which may be too easy, the precursor alone first goes on depositing at 550 °C in rev-vdW-DF2. Only bare C atoms and chains become graphite, so any other fragments can jam the face, and delay that by over 100 K.", "rev-vdW-DF2": 348.0, "r²SCAN+rVV10": 398.0, "optB88-vdW": 348.0, "RPBE": 548.0}, {"member": "Pt(CH3)3Cp", "note": "None up to 923 K in RPBE. Perhaps lower in optB88-vdW. With shared crowding, 448 K. The precursor's carbon has no sink in the model's main runs, so any that stays shuts the face, and limits the growth by assumption. A lack of deposition by the precursor alone, or a window's upper end, is therefore no sign that it's stable. In the other limit, if its carbon can also become graphite with no barrier, which may be too easy, the precursor alone first goes on depositing at 650 °C in rev-vdW-DF2. Only bare C atoms and chains become graphite, so any other fragments can jam the face, and delay that by over 100 K. Near or below the simulated amounts of Pt*, DFT's layers rebuild the face or react, so their saturation is unsure, and a real face may go on reacting.", "rev-vdW-DF2": 398.0, "r²SCAN+rVV10": 348.0, "optB88-vdW": 323.0}, {"member": "Pt(MeCp)(CH3)3", "note": "None up to 923 K in RPBE. Perhaps lower in rev-vdW-DF2, r²SCAN+rVV10 and optB88-vdW. With shared crowding, 348 K. Any metal from the precursor by itself grows at this compound face's rates, though it would soon cover the face, so such growth may be false. The precursor's carbon has no sink in the model's main runs, so any that stays shuts the face, and limits the growth by assumption. A lack of deposition by the precursor alone, or a window's upper end, is therefore no sign that it's stable. In the other limit, if its carbon can also become graphite with no barrier, which may be too easy, the precursor alone still stops up to 650 °C in rev-vdW-DF2. Other residues, or fragments that don't reach bare C, can still shut the face, so that is no sign of stability either. Near or below the simulated amounts of Pt*, DFT's layers rebuild the face or react, so their saturation is unsure, and a real face may go on reacting.", "rev-vdW-DF2": 323.0, "r²SCAN+rVV10": 323.0, "optB88-vdW": 323.0}, {"member": "Pt(acac)2", "note": "None up to 923 K in RPBE. Perhaps lower in rev-vdW-DF2, r²SCAN+rVV10 and optB88-vdW. The precursor's carbon has no sink in the model's main runs, so any that stays shuts the face, and limits the growth by assumption. A lack of deposition by the precursor alone, or a window's upper end, is therefore no sign that it's stable. In the other limit, if its carbon can also become graphite with no barrier, which may be too easy, the precursor alone still stops up to 650 °C in rev-vdW-DF2. Other residues, or fragments that don't reach bare C, can still shut the face, so that is no sign of stability either. Near or below the simulated amounts of Pt* and O*, DFT's layers rebuild the face or react, so their saturation is unsure, and a real face may go on reacting.", "rev-vdW-DF2": 323.0, "r²SCAN+rVV10": 323.0, "optB88-vdW": 323.0}, {"member": "PtCl2(CO)2", "note": "None up to 923 K in rev-vdW-DF2, r²SCAN+rVV10, optB88-vdW and RPBE. Any metal from the precursor by itself grows at this compound face's rates, though it would soon cover the face, so such growth may be false. The precursor's carbon has no sink in the model's main runs, so any that stays shuts the face, and limits the growth by assumption. A lack of deposition by the precursor alone, or a window's upper end, is therefore no sign that it's stable. In the other limit, if its carbon can also become graphite with no barrier, which may be too easy, the precursor alone first goes on depositing at 450 °C in rev-vdW-DF2. Only bare C atoms and chains become graphite, so any other fragments can jam the face, and delay that by over 100 K. Near or below the simulated amounts of Pt*, DFT's layers rebuild the face or react, so their saturation is unsure, and a real face may go on reacting."}], "agreement": {"margin": 25.0, "all methods but RPBE": {"on_each_member's_sign": {"agree": 5, "disagree": 0}, "on_each_pair's_order": {"agree": 0, "disagree": 1, "too_close_to_tell": 9}}, "all methods": {"on_each_member's_sign": {"agree": 5, "disagree": 0}, "on_each_pair's_order": {"agree": 0, "disagree": 1, "too_close_to_tell": 9}}, "r²SCAN+rVV10 against rev-vdW-DF2": {"on_each_member's_sign": {"agree": 5, "disagree": 0}, "on_each_pair's_order": {"agree": 0, "disagree": 1, "too_close_to_tell": 9}, "mean_difference": 0.0, "mean_absolute_difference_as_percent_of_the_mean_size": 5.8, "mean_absolute_difference_in_changes_between_members_as_percent_of_their_mean_size": 114.3}, "optB88-vdW against rev-vdW-DF2": {"on_each_member's_sign": {"agree": 5, "disagree": 0}, "on_each_pair's_order": {"agree": 0, "disagree": 0, "too_close_to_tell": 10}, "mean_difference": -15.0, "mean_absolute_difference_as_percent_of_the_mean_size": 4.4, "mean_absolute_difference_in_changes_between_members_as_percent_of_their_mean_size": 85.7}, "RPBE against rev-vdW-DF2": {"on_each_member's_sign": {"agree": 2, "disagree": 0}, "on_each_pair's_order": {"agree": 0, "disagree": 0, "too_close_to_tell": 1}, "mean_difference": 100.0, "mean_absolute_difference_as_percent_of_the_mean_size": 29.8, "mean_absolute_difference_in_changes_between_members_as_percent_of_their_mean_size": null}}}, {"quantity": "the lowest temperature at which the precursor by itself goes on depositing if its carbon can also become graphite with no barrier, in K", "methods_and_checks": ["Our own mean-field simulations of thermal ALD on one face of the film, every 25 °C from 50 to 650 °C, with rate constants from plane-wave DFT: rev-vdW-DF2's structures and vibrations, and each functional's single points. Doses are 10 Pa of the precursor for 2 s and 100 Pa of each co-reactant for 10 s. optB88-vdW is close kin to rev-vdW-DF2, and RPBE has no dispersion, which can give a molecule a false barrier to landing. The model has only the film's own surface and buries free carbon only where a quantity says so, so it can miss the decomposition that ends a real window. It assumes that by-products never return, so that an uphill cycle can run, that a dose of Si or B limits itself, and that just one layer of a compound film can react in a cycle, and mixes freely. It also assumes that H and a co-reactant's own species don't crowd the precursor's, though in DFT's layers they do. Many windows rest on that, so a note gives rev-vdW-DF2's value with shared crowding where it differs. Each cycle has its own list of steps, whose choice can change a carbon-bearing precursor's growth hundreds of times, and decide whether there is any. A full layer can jam, since a step's products need their whole size in it, which can give a false lack of growth. Growth can be very sensitive to those sizes: making one residue 7% smaller cut one cycle's a hundredfold, and giving fragments that differ only in H their own sizes, in place of one, moved some onsets by over 200 K, in several functionals alike. Growth counts as the film's where it's near its composition, the precursor doesn't go on depositing with its residues, and no one foreign solid stays favoured, with over one atom a nm² of its foreign elements on the face, through all the doses (in unlimited growth, the precursor's) of the last cycle, or of most of the last ones where they swing. One usually is after some dose, so a real film may be impure. Growth doesn't count as self-limited where a longer dose of the precursor, or of a co-reactant with Al or Zn, was found to raise the deposit steeply, to several layers. All four functionals put every checked deposition from a halide, a carbonyl or RuO4 too far uphill, by about half of its enthalpy's mean size, so a lack of growth, or etching, may be false even where they agree. This model missed our pass mark against published processes (70% of each outcome right, and temperatures within 50 K, better than guessing their median and 75% in order). So did an earlier version, whose cases guided its changes. It ran at its own doses, on flat faces, and is fitted to no case, but wasn't built blind to any. Growth counted, self-limited or not, at any temperature that the paper tried, unless one foreign solid stayed favoured. The figures are rev-vdW-DF2's. Its new cases are too few for a pass. Of 6 processes that grew the metal, it grew it in 3, but all of those are just old cases with one more dose. In 6 that grew an oxide or a nitride, it grew no metal, but nothing else either. For 7 precursors, its temperatures of decomposition were a mean 219 K from the published ones (42% of the absolute temperature; +162 K with its sign), or 120 K (23%; +40 K) if their carbon can become graphite, against 85 K for guessing their median. Many of the published ones are only upper bounds, and one is disputed. On the old cases, which are no test of the changes, it grew the metal in 19 of the 24 that did (RPBE in 4, and rev-vdW-DF2 in 2 if every adsorbate crowds every other), and wrongly in 3 of the 11 that didn't. It was off by 78 K (16%; +58 K) in 18 lowest reported temperatures of growth, against 47 K for guessing, and by 267 K (50%; +255 K) in 8 of decomposition, or 126 K (24%; +37 K) with graphite, against 86 K. Temperatures outside 50 to 650 °C count as those ends, and without graphite 9 of the 15 precursors didn't decompose below 650 °C. Most of the processes that grew the metal burn the ligands of Ru, Rh or Ir, and none confirms the model's growth from a chloride, or of a silicide or an aluminide. The model also missed our pass mark on published processes for Co, Cu, Ni, Pt, W and four nitrides, with no silicide or aluminide among them. They were listed beforehand, but the model was then changed after runs on closely related cycles, and a few weren't calculated. In rev-vdW-DF2 it grew the metal in 13 of 15 that did (7 if every adsorbate crowds every other, and 4 in RPBE), though two of those were only a Cu precursor's own decomposition. The count stayed at 13 until more of nitrogen's steps were added, which made it 14, but that came after these results had been seen, so the gain is no test. It grew the metal in just 2 of 12 more that had been set aside as poorer tests. It grew a conducting nitride in 2 of 10 that did, and only from 450 °C. Of 28 that gave an oxide, another nitride or nothing, it wrongly grew the conductor in 11 (4 with that crowding), and nothing in 14. With O₂ or O₃ as the only co-reactant, all 12 processes of Co, Cu, Ni and W really gave oxides, but it gave the metal in 7. It was off by a mean 122 K (23% of the absolute temperature; +89 K with its sign) in 11 lowest reported temperatures of growth, most of all on the nitrides, against 79 K for guessing their median. In 11 temperatures of decomposition, many only bounds and none on Cu or Ni, it was off by 264 K (51%; +264 K), or 135 K (26%; +84 K) with graphite, against 66 K. Those figures count as 650 °C the 2 that didn't grow below that, and the 7 that didn't decompose (1 with graphite)."], "members": [{"member": "Pt(CH2CHCH2)2", "note": "With shared crowding, 823 K. Any metal from the precursor by itself grows at this compound face's rates, though it would soon cover the face, so such growth may be false. The precursor's carbon has no sink in the model's main runs, so any that stays shuts the face, and limits the growth by assumption. A lack of deposition by the precursor alone, or a window's upper end, is therefore no sign that it's stable. In the other limit, if its carbon can also become graphite with no barrier, which may be too easy, the precursor alone first goes on depositing at 450 °C in rev-vdW-DF2. Only bare C atoms and chains become graphite, so any other fragments can jam the face, and delay that by over 100 K. Near or below the simulated amounts of Pt*, DFT's layers rebuild the face or react, so their saturation is unsure, and a real face may go on reacting.", "rev-vdW-DF2": 723.0, "RPBE": 773.0}, {"member": "Pt(CH3)2(CO)2", "note": "Any metal from the precursor by itself grows at this compound face's rates, though it would soon cover the face, so such growth may be false. The precursor's carbon has no sink in the model's main runs, so any that stays shuts the face, and limits the growth by assumption. A lack of deposition by the precursor alone, or a window's upper end, is therefore no sign that it's stable. In the other limit, if its carbon can also become graphite with no barrier, which may be too easy, the precursor alone first goes on depositing at 275 °C in rev-vdW-DF2. Only bare C atoms and chains become graphite, so any other fragments can jam the face, and delay that by over 100 K. Near or below the simulated amounts of Pt*, DFT's layers rebuild the face or react, so their saturation is unsure, and a real face may go on reacting.", "rev-vdW-DF2": 548.0, "r²SCAN+rVV10": 548.0, "optB88-vdW": 548.0, "RPBE": 623.0}, {"member": "Pt(CH3)2(cod)", "note": "With shared crowding, 923 K. Any metal from the precursor by itself grows at this compound face's rates, though it would soon cover the face, so such growth may be false. The precursor's carbon has no sink in the model's main runs, so any that stays shuts the face, and limits the growth by assumption. A lack of deposition by the precursor alone, or a window's upper end, is therefore no sign that it's stable. In the other limit, if its carbon can also become graphite with no barrier, which may be too easy, the precursor alone first goes on depositing at 550 °C in rev-vdW-DF2. Only bare C atoms and chains become graphite, so any other fragments can jam the face, and delay that by over 100 K.", "rev-vdW-DF2": 823.0, "r²SCAN+rVV10": 848.0, "optB88-vdW": 823.0, "RPBE": 873.0}, {"member": "Pt(CH3)3Cp", "note": "No temperature can be given in r²SCAN+rVV10 and RPBE. With shared crowding, none. The precursor's carbon has no sink in the model's main runs, so any that stays shuts the face, and limits the growth by assumption. A lack of deposition by the precursor alone, or a window's upper end, is therefore no sign that it's stable. In the other limit, if its carbon can also become graphite with no barrier, which may be too easy, the precursor alone first goes on depositing at 650 °C in rev-vdW-DF2. Only bare C atoms and chains become graphite, so any other fragments can jam the face, and delay that by over 100 K. Near or below the simulated amounts of Pt*, DFT's layers rebuild the face or react, so their saturation is unsure, and a real face may go on reacting.", "rev-vdW-DF2": 923.0, "optB88-vdW": 923.0}, {"member": "Pt(MeCp)(CH3)3", "note": "No temperature can be given in rev-vdW-DF2, r²SCAN+rVV10 and RPBE. Any metal from the precursor by itself grows at this compound face's rates, though it would soon cover the face, so such growth may be false. The precursor's carbon has no sink in the model's main runs, so any that stays shuts the face, and limits the growth by assumption. A lack of deposition by the precursor alone, or a window's upper end, is therefore no sign that it's stable. In the other limit, if its carbon can also become graphite with no barrier, which may be too easy, the precursor alone still stops up to 650 °C in rev-vdW-DF2. Other residues, or fragments that don't reach bare C, can still shut the face, so that is no sign of stability either. Near or below the simulated amounts of Pt*, DFT's layers rebuild the face or react, so their saturation is unsure, and a real face may go on reacting."}, {"member": "Pt(acac)2", "note": "No temperature can be given in rev-vdW-DF2, r²SCAN+rVV10, optB88-vdW and RPBE. The precursor's carbon has no sink in the model's main runs, so any that stays shuts the face, and limits the growth by assumption. A lack of deposition by the precursor alone, or a window's upper end, is therefore no sign that it's stable. In the other limit, if its carbon can also become graphite with no barrier, which may be too easy, the precursor alone still stops up to 650 °C in rev-vdW-DF2. Other residues, or fragments that don't reach bare C, can still shut the face, so that is no sign of stability either. Near or below the simulated amounts of Pt* and O*, DFT's layers rebuild the face or react, so their saturation is unsure, and a real face may go on reacting."}, {"member": "PtCl2(CO)2", "note": "Any metal from the precursor by itself grows at this compound face's rates, though it would soon cover the face, so such growth may be false. The precursor's carbon has no sink in the model's main runs, so any that stays shuts the face, and limits the growth by assumption. A lack of deposition by the precursor alone, or a window's upper end, is therefore no sign that it's stable. In the other limit, if its carbon can also become graphite with no barrier, which may be too easy, the precursor alone first goes on depositing at 450 °C in rev-vdW-DF2. Only bare C atoms and chains become graphite, so any other fragments can jam the face, and delay that by over 100 K. Near or below the simulated amounts of Pt*, DFT's layers rebuild the face or react, so their saturation is unsure, and a real face may go on reacting.", "rev-vdW-DF2": 723.0, "r²SCAN+rVV10": 798.0, "optB88-vdW": 723.0, "RPBE": 773.0}]}, {"quantity": "the width of the film's window of self-limited growth up to 400 °C, in K (25 for each temperature in it)", "methods_and_checks": ["Our own mean-field simulations of thermal ALD on one face of the film, every 25 °C from 50 to 650 °C, with rate constants from plane-wave DFT: rev-vdW-DF2's structures and vibrations, and each functional's single points. Doses are 10 Pa of the precursor for 2 s and 100 Pa of each co-reactant for 10 s. optB88-vdW is close kin to rev-vdW-DF2, and RPBE has no dispersion, which can give a molecule a false barrier to landing. The model has only the film's own surface and buries free carbon only where a quantity says so, so it can miss the decomposition that ends a real window. It assumes that by-products never return, so that an uphill cycle can run, that a dose of Si or B limits itself, and that just one layer of a compound film can react in a cycle, and mixes freely. It also assumes that H and a co-reactant's own species don't crowd the precursor's, though in DFT's layers they do. Many windows rest on that, so a note gives rev-vdW-DF2's value with shared crowding where it differs. Each cycle has its own list of steps, whose choice can change a carbon-bearing precursor's growth hundreds of times, and decide whether there is any. A full layer can jam, since a step's products need their whole size in it, which can give a false lack of growth. Growth can be very sensitive to those sizes: making one residue 7% smaller cut one cycle's a hundredfold, and giving fragments that differ only in H their own sizes, in place of one, moved some onsets by over 200 K, in several functionals alike. Growth counts as the film's where it's near its composition, the precursor doesn't go on depositing with its residues, and no one foreign solid stays favoured, with over one atom a nm² of its foreign elements on the face, through all the doses (in unlimited growth, the precursor's) of the last cycle, or of most of the last ones where they swing. One usually is after some dose, so a real film may be impure. Growth doesn't count as self-limited where a longer dose of the precursor, or of a co-reactant with Al or Zn, was found to raise the deposit steeply, to several layers. All four functionals put every checked deposition from a halide, a carbonyl or RuO4 too far uphill, by about half of its enthalpy's mean size, so a lack of growth, or etching, may be false even where they agree. This model missed our pass mark against published processes (70% of each outcome right, and temperatures within 50 K, better than guessing their median and 75% in order). So did an earlier version, whose cases guided its changes. It ran at its own doses, on flat faces, and is fitted to no case, but wasn't built blind to any. Growth counted, self-limited or not, at any temperature that the paper tried, unless one foreign solid stayed favoured. The figures are rev-vdW-DF2's. Its new cases are too few for a pass. Of 6 processes that grew the metal, it grew it in 3, but all of those are just old cases with one more dose. In 6 that grew an oxide or a nitride, it grew no metal, but nothing else either. For 7 precursors, its temperatures of decomposition were a mean 219 K from the published ones (42% of the absolute temperature; +162 K with its sign), or 120 K (23%; +40 K) if their carbon can become graphite, against 85 K for guessing their median. Many of the published ones are only upper bounds, and one is disputed. On the old cases, which are no test of the changes, it grew the metal in 19 of the 24 that did (RPBE in 4, and rev-vdW-DF2 in 2 if every adsorbate crowds every other), and wrongly in 3 of the 11 that didn't. It was off by 78 K (16%; +58 K) in 18 lowest reported temperatures of growth, against 47 K for guessing, and by 267 K (50%; +255 K) in 8 of decomposition, or 126 K (24%; +37 K) with graphite, against 86 K. Temperatures outside 50 to 650 °C count as those ends, and without graphite 9 of the 15 precursors didn't decompose below 650 °C. Most of the processes that grew the metal burn the ligands of Ru, Rh or Ir, and none confirms the model's growth from a chloride, or of a silicide or an aluminide. The model also missed our pass mark on published processes for Co, Cu, Ni, Pt, W and four nitrides, with no silicide or aluminide among them. They were listed beforehand, but the model was then changed after runs on closely related cycles, and a few weren't calculated. In rev-vdW-DF2 it grew the metal in 13 of 15 that did (7 if every adsorbate crowds every other, and 4 in RPBE), though two of those were only a Cu precursor's own decomposition. The count stayed at 13 until more of nitrogen's steps were added, which made it 14, but that came after these results had been seen, so the gain is no test. It grew the metal in just 2 of 12 more that had been set aside as poorer tests. It grew a conducting nitride in 2 of 10 that did, and only from 450 °C. Of 28 that gave an oxide, another nitride or nothing, it wrongly grew the conductor in 11 (4 with that crowding), and nothing in 14. With O₂ or O₃ as the only co-reactant, all 12 processes of Co, Cu, Ni and W really gave oxides, but it gave the metal in 7. It was off by a mean 122 K (23% of the absolute temperature; +89 K with its sign) in 11 lowest reported temperatures of growth, most of all on the nitrides, against 79 K for guessing their median. In 11 temperatures of decomposition, many only bounds and none on Cu or Ni, it was off by 264 K (51%; +264 K), or 135 K (26%; +84 K) with graphite, against 66 K. Those figures count as 650 °C the 2 that didn't grow below that, and the 7 that didn't decompose (1 with graphite)."], "members": [{"member": "Pt(CH2CHCH2)2", "note": "Any metal from the precursor by itself grows at this compound face's rates, though it would soon cover the face, so such growth may be false. The precursor's carbon has no sink in the model's main runs, so any that stays shuts the face, and limits the growth by assumption. A lack of deposition by the precursor alone, or a window's upper end, is therefore no sign that it's stable. In the other limit, if its carbon can also become graphite with no barrier, which may be too easy, the precursor alone first goes on depositing at 450 °C in rev-vdW-DF2. Only bare C atoms and chains become graphite, so any other fragments can jam the face, and delay that by over 100 K. At 175 °C in rev-vdW-DF2; 225 °C in r²SCAN+rVV10, where no growth is given, Pt starts to deposit within 200 more cycles, though perhaps not as the pure film. A functional was run so long at one temperature at most, so growth may start late at others too. Near or below the simulated amounts of Pt*, DFT's layers rebuild the face or react, so their saturation is unsure, and a real face may go on reacting.", "rev-vdW-DF2": 0.0, "r²SCAN+rVV10": 0.0, "optB88-vdW": 0.0, "RPBE": 0.0}, {"member": "Pt(CH3)2(CO)2", "note": "Any metal from the precursor by itself grows at this compound face's rates, though it would soon cover the face, so such growth may be false. The precursor's carbon has no sink in the model's main runs, so any that stays shuts the face, and limits the growth by assumption. A lack of deposition by the precursor alone, or a window's upper end, is therefore no sign that it's stable. In the other limit, if its carbon can also become graphite with no barrier, which may be too easy, the precursor alone first goes on depositing at 275 °C in rev-vdW-DF2. Only bare C atoms and chains become graphite, so any other fragments can jam the face, and delay that by over 100 K. Near or below the simulated amounts of Pt*, DFT's layers rebuild the face or react, so their saturation is unsure, and a real face may go on reacting.", "rev-vdW-DF2": 0.0, "r²SCAN+rVV10": 0.0, "optB88-vdW": 0.0, "RPBE": 0.0}, {"member": "Pt(CH3)2(cod)", "note": "Any metal from the precursor by itself grows at this compound face's rates, though it would soon cover the face, so such growth may be false. The precursor's carbon has no sink in the model's main runs, so any that stays shuts the face, and limits the growth by assumption. A lack of deposition by the precursor alone, or a window's upper end, is therefore no sign that it's stable. In the other limit, if its carbon can also become graphite with no barrier, which may be too easy, the precursor alone first goes on depositing at 550 °C in rev-vdW-DF2. Only bare C atoms and chains become graphite, so any other fragments can jam the face, and delay that by over 100 K. ", "rev-vdW-DF2": 0.0, "r²SCAN+rVV10": 0.0, "optB88-vdW": 0.0, "RPBE": 0.0}, {"member": "Pt(CH3)3Cp", "note": "The precursor's carbon has no sink in the model's main runs, so any that stays shuts the face, and limits the growth by assumption. A lack of deposition by the precursor alone, or a window's upper end, is therefore no sign that it's stable. In the other limit, if its carbon can also become graphite with no barrier, which may be too easy, the precursor alone first goes on depositing at 650 °C in rev-vdW-DF2. Only bare C atoms and chains become graphite, so any other fragments can jam the face, and delay that by over 100 K. At 350 °C in rev-vdW-DF2, where no growth is given, Pt starts to deposit within 200 more cycles, though perhaps not as the pure film. A functional was run so long at one temperature at most, so growth may start late at others too. Near or below the simulated amounts of Pt*, DFT's layers rebuild the face or react, so their saturation is unsure, and a real face may go on reacting.", "rev-vdW-DF2": 0.0, "r²SCAN+rVV10": 0.0, "optB88-vdW": 0.0, "RPBE": 0.0}, {"member": "Pt(MeCp)(CH3)3", "note": "Any metal from the precursor by itself grows at this compound face's rates, though it would soon cover the face, so such growth may be false. The precursor's carbon has no sink in the model's main runs, so any that stays shuts the face, and limits the growth by assumption. A lack of deposition by the precursor alone, or a window's upper end, is therefore no sign that it's stable. In the other limit, if its carbon can also become graphite with no barrier, which may be too easy, the precursor alone still stops up to 650 °C in rev-vdW-DF2. Other residues, or fragments that don't reach bare C, can still shut the face, so that is no sign of stability either. At 375 °C in rev-vdW-DF2; 375 °C in optB88-vdW, where no growth is given, Pt starts to deposit within 200 more cycles, though perhaps not as the pure film. A functional was run so long at one temperature at most, so growth may start late at others too. Near or below the simulated amounts of Pt*, DFT's layers rebuild the face or react, so their saturation is unsure, and a real face may go on reacting.", "rev-vdW-DF2": 0.0, "r²SCAN+rVV10": 0.0, "optB88-vdW": 0.0, "RPBE": 0.0}, {"member": "Pt(PF3)4", "note": "Any metal from the precursor by itself grows at this compound face's rates, though it would soon cover the face, so such growth may be false. Growth counts as self-limited at 550 to 600 °C in rev-vdW-DF2; 500 to 625 °C in r²SCAN+rVV10; 375 to 650 °C in optB88-vdW, though it's unlimited at a lower temperature. Only thresholds tell the two apart, so it may still rise in step with the dose. Near or below the simulated amounts of Pt*, DFT's layers rebuild the face or react, so their saturation is unsure, and a real face may go on reacting.", "rev-vdW-DF2": 0.0, "r²SCAN+rVV10": 0.0, "optB88-vdW": 0.0, "RPBE": 0.0}, {"member": "Pt(acac)2", "note": "The precursor's carbon has no sink in the model's main runs, so any that stays shuts the face, and limits the growth by assumption. A lack of deposition by the precursor alone, or a window's upper end, is therefore no sign that it's stable. In the other limit, if its carbon can also become graphite with no barrier, which may be too easy, the precursor alone still stops up to 650 °C in rev-vdW-DF2. Other residues, or fragments that don't reach bare C, can still shut the face, so that is no sign of stability either. At 300 °C in rev-vdW-DF2, where no growth is given, Pt starts to deposit within 200 more cycles, though perhaps not as the pure film. A functional was run so long at one temperature at most, so growth may start late at others too. Near or below the simulated amounts of Pt* and O*, DFT's layers rebuild the face or react, so their saturation is unsure, and a real face may go on reacting.", "rev-vdW-DF2": 0.0, "r²SCAN+rVV10": 0.0, "optB88-vdW": 0.0, "RPBE": 0.0}, {"member": "PtCl2(CO)2", "note": "Any metal from the precursor by itself grows at this compound face's rates, though it would soon cover the face, so such growth may be false. The precursor's carbon has no sink in the model's main runs, so any that stays shuts the face, and limits the growth by assumption. A lack of deposition by the precursor alone, or a window's upper end, is therefore no sign that it's stable. In the other limit, if its carbon can also become graphite with no barrier, which may be too easy, the precursor alone first goes on depositing at 450 °C in rev-vdW-DF2. Only bare C atoms and chains become graphite, so any other fragments can jam the face, and delay that by over 100 K. Near or below the simulated amounts of Pt*, DFT's layers rebuild the face or react, so their saturation is unsure, and a real face may go on reacting.", "rev-vdW-DF2": 0.0, "r²SCAN+rVV10": 0.0, "optB88-vdW": 0.0, "RPBE": 0.0}, {"member": "PtF6", "note": "PtF4 or PtF5 leaves as fast as its vapour pressure in the model allows at 50 to 75 °C in rev-vdW-DF2; 150 to 225 °C in r²SCAN+rVV10; 100 to 150 °C in optB88-vdW. That rate is an upper bound, and the pressure can be several powers of ten off, so any etching, onset or end of growth there is unsure. Near or below the simulated amounts of Pt* and F*, DFT's layers rebuild the face or react, so their saturation is unsure, and a real face may go on reacting.", "rev-vdW-DF2": 0.0, "r²SCAN+rVV10": 0.0, "optB88-vdW": 0.0, "RPBE": 0.0}], "agreement": {"margin": 25.0, "all methods but RPBE": {"on_each_member's_sign": {"agree": 0, "disagree": 0, "too_close_to_tell": 9}, "on_each_pair's_order": {"agree": 0, "disagree": 0, "too_close_to_tell": 36}}, "all methods": {"on_each_member's_sign": {"agree": 0, "disagree": 0, "too_close_to_tell": 9}, "on_each_pair's_order": {"agree": 0, "disagree": 0, "too_close_to_tell": 36}}, "r²SCAN+rVV10 against rev-vdW-DF2": {"on_each_member's_sign": {"agree": 0, "disagree": 0, "too_close_to_tell": 9}, "on_each_pair's_order": {"agree": 0, "disagree": 0, "too_close_to_tell": 36}, "mean_difference": 0.0, "mean_absolute_difference_as_percent_of_the_mean_size": null, "mean_absolute_difference_in_changes_between_members_as_percent_of_their_mean_size": null}, "optB88-vdW against rev-vdW-DF2": {"on_each_member's_sign": {"agree": 0, "disagree": 0, "too_close_to_tell": 9}, "on_each_pair's_order": {"agree": 0, "disagree": 0, "too_close_to_tell": 36}, "mean_difference": 0.0, "mean_absolute_difference_as_percent_of_the_mean_size": null, "mean_absolute_difference_in_changes_between_members_as_percent_of_their_mean_size": null}, "RPBE against rev-vdW-DF2": {"on_each_member's_sign": {"agree": 0, "disagree": 0, "too_close_to_tell": 9}, "on_each_pair's_order": {"agree": 0, "disagree": 0, "too_close_to_tell": 36}, "mean_difference": 0.0, "mean_absolute_difference_as_percent_of_the_mean_size": null, "mean_absolute_difference_in_changes_between_members_as_percent_of_their_mean_size": null}}}]}